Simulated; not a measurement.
{"property": "how strain changes a point defect's energies", "host": "α-quartz", "formula": "SiO2", "defect": "Al on a site of Si paired with F on a site of O", "symbol": "Al_Si–F_O", "method": "Plane-wave PAW DFT, in a supercell of 144 sites with one k-point away from Γ, Gaussian smearing of 0.01 eV and no symmetry, at 0 K and without vibrations, dispersion or spin–orbit coupling. Each charge starts from its own lowest site, structure and spin, which a search of many sites, rebonded shapes and random moves had found in r²SCAN and HSE06, without strain and with an older build. HSE06 relaxed the atoms to 0.005 eV/Å without strain, and to 0.01 at each strain of the series. DD-r²SCAN, r²SCAN and HSEsol each moved the atoms again, without strain. Each method has its own lattice and elastic constants, and its cutoff's middle is 510 eV in HSE06, 570 eV in DD-r²SCAN, 570 eV in r²SCAN and 570 eV in HSEsol. DD-r²SCAN is a dielectric-dependent global hybrid on r²SCAN, whose 41.7% of exact exchange is the inverse of r²SCAN's optical permittivity. G₀W₀ gives only the slope of the host's gap, on r²SCAN's orbitals and lattice and among 4×4×2 k-points, and warned that its gap or screening isn't converged. Each relaxed cell was searched for lower electronic states, with an open shell's net spin held. A strained one starts from the unstrained structure and magnetic order, so another form may come lower under strain. Dipoles come from the stress less the perfect supercell's, averaged over the defect's own symmetry. Charged formation energies have Kumagai and Oba's correction, with r²SCAN's static permittivity and its slope in the strain. Their dipoles take the band edge's own slope, in place of the program's estimated offset.", "known_error": "Against measurements, and as a share of their mean size, HSE06 missed the volumes of 12 dopants in Si, Ge, GaAs and diamond by 20% on average, the pressure shifts of 16 levels in Si, Ge, GaAs and InP by 19%, and the traceless dipoles of 6 defects in Si and diamond by 26%, with every clear sign right. Most of those levels' shifts are largely the band's own. No other host was checked, and so no oxide or nitride.", "definitions": "Strain and stress are positive in tension. The conventional cell's a lies along x and its b in the plane of x and y, and tensors are listed as xx, yy, zz, yz, xz and xy. The elastic dipole is minus the formation energy's slope in the strain, with the atoms' chemical potentials fixed. The relaxation volume is that energy's slope in the pressure, where 1 Å³ is 6.24 meV/GPa. It's the crystal's change of volume at a fixed number of sites. An atom's listed neighbours are only its nearest, and may leave out bonds that are over about a tenth longer. A charged defect's values depend on where its electrons go, and have the Fermi level tied to the valence band's top unless they name the conduction band. Where a strain splits either edge, dipoles and slopes take its mean, while the series takes the highest valence state and the lowest conduction one. Under biaxial strain the crystal is a film on the named plane with a free face, and under uniaxial stress a bar along the named direction with free sides, both by linear elasticity. Slopes are for the printed orientation under each equivalent plane or direction. The series takes at each sign the one that lowers the energy most, as if the defect could turn. Each charge is oriented and turned by itself, so the difference of two charges' printed slopes needn't be a level's. The values hold only for the printed form and its copies under the host's symmetry. Any form on an unlike site or along an unlike bond wasn't strained, though it can lie close in energy and have slopes of the other sign.", "notes": ["In this host relaxation volumes, and the slopes that follow from them, can depend on the supercell's size. In r²SCAN a larger supercell changed 5 of 14 tested states' relaxation volumes in this host by 12 to 26%.", "A charged state's volume from the pressure series' energies is rough in this host. A level that involves a strongly relaxed state can depend on the cell. ", "At the charge -2: In the search this pair lay above its separated parts at every Fermi level, so it isn't bound, and would last only while they can't move.", "All the methods share a supercell and k-point that needn't have the host's symmetry. Where an unpaired electron has nearly equal orbitals to choose from, that can pick one or turn the dipole.", "DD-r²SCAN has no value for the charge +1, since its spin was shared out differently.", "r²SCAN has no value for the charge +1, since its spin was shared out differently.", "In HSE06 the relaxation volume of the charge -2 is 16.4 Å³ by the energies at the two pressures, against 12.7 by the stress, so it's unsure or changes quickly with the volume."], "host_crystal": {"space_group": "P3_221", "a_b_c_Å": {"HSE06": [4.982, 4.982, 5.467], "DD-r²SCAN": [4.904, 4.904, 5.392], "r²SCAN": [4.919, 4.919, 5.416], "HSEsol": [4.932, 4.932, 5.418]}, "volume_per_atom_Å3": {"HSE06": 13.06, "DD-r²SCAN": 12.48, "r²SCAN": 12.61, "HSEsol": 12.68}, "bulk_modulus_GPa": {"HSE06": 32, "DD-r²SCAN": 36, "r²SCAN": 38, "HSEsol": 31}, "elastic_constants_in_HSE06_GPa": {"C11": 87, "C12": -3, "C13": 7, "C14": 20, "C24": -20, "C33": 94, "C44": 55, "C56": 20, "C66": 45}, "band_gap_eV": {"HSE06": 7.7, "DD-r²SCAN": 10.63, "r²SCAN": 6.61, "HSEsol": 7.73}, "gap_under_pressure_meV_per_GPa": {"HSE06": 105.0, "DD-r²SCAN": 129.0, "r²SCAN": 93.1, "HSEsol": 104.0, "G₀W₀": 77.2}, "dipole_to_add_per_unit_charge_for_the_conduction_band_in_HSE06_eV": [3.5, 3.5, 3.0, 0.0, 0.0, 0.0]}, "states": [{"charge": 1, "net_spin_μB": 1, "structure_in_HSE06": {"point_group_within_0.04_Å": "1", "in_words": "One F has 1 Si at 1.68 Å and 1 Al at 1.82 Å, and lies on a site of O, which in the perfect crystal has 2 neighbours at a mean 1.61 Å. One Al has 3 O at 1.66 to 1.72 Å and 1 F at 1.82 Å, and lies 0.16 Å from a site of Si, which in the perfect crystal has 4 neighbours at a mean 1.61 Å. The largest moments, in μB, are 0.41 on O and 0.35 on O.", "nearest_atoms_Å": ["Al 0.56 -0.33 0.66", "F -0.61 0.28 -0.59", "O -0.15 -1.69 1.29", "Si -2.11 -0.01 -1.32", "O 0.86 1.05 1.61", "O 2.06 -0.41 -0.18"]}, "Bader_charges_and_volumes_in_HSE06": "F -0.90 e and 15.6 Å³; Al +2.60 e and 3.5 Å³; the perfect host's O -1.68 e and 18.2 Å³; the perfect host's Si +3.35 e and 2.7 Å³", "elastic_dipole_eV": {"HSE06": [2.1, 2.6, 1.2, -1.6, 0.3, 2.8], "HSEsol": [1.9, 2.5, 1.1, -1.8, 0.3, 2.7]}, "relaxation_volume_Å3": {"HSE06": 10.2, "HSEsol": 9.8}, "relaxation_volume_with_the_Fermi_level_at_the_conduction_band_Å3": {"HSE06": 27.0, "HSEsol": 26.5}, "slopes_of_the_formation_energy": {"meV_per_%_of_biaxial_strain": {"(0 0 1)": {"HSE06": -45, "HSEsol": -43}}, "meV_per_%_of_strain_under_uniaxial_stress": {"[1 0 0]": {"HSE06": -25, "HSEsol": -23}, "[1 1 0]": {"HSE06": -44, "HSEsol": -42}, "[0 1 0]": {"HSE06": 4, "HSEsol": 8}}}}, {"charge": 0, "net_spin_μB": 0, "structure_in_HSE06": {"point_group_within_0.1_Å": "1", "in_words": "One F has 1 Si at 1.65 Å and 1 Al at 1.90 Å, and lies on a site of O, which in the perfect crystal has 2 neighbours at a mean 1.61 Å. One Al has 3 O at 1.68 to 1.69 Å and 1 F at 1.90 Å, and lies 0.20 Å from a site of Si, which in the perfect crystal has 4 neighbours at a mean 1.61 Å.", "nearest_atoms_Å": ["Al 0.61 -0.33 0.67", "F -0.66 0.28 -0.61", "Si -2.11 -0.03 -1.33", "O 1.99 -0.51 -0.27", "O 0.61 0.96 1.77", "O -0.19 -1.73 1.17"]}, "Bader_charges_and_volumes_in_HSE06": "F -0.90 e and 15.6 Å³; Al +2.60 e and 3.6 Å³", "elastic_dipole_eV": {"HSE06": [2.2, 1.8, 1.9, -0.2, -0.8, 1.1], "DD-r²SCAN": [2.1, 1.9, 1.8, -0.2, -1.1, 1.1], "r²SCAN": [2.1, 1.9, 1.8, -0.2, -1.2, 1.1], "HSEsol": [2.0, 1.7, 1.6, -0.2, -1.0, 1.0]}, "relaxation_volume_Å3": {"HSE06": 9.9, "DD-r²SCAN": 8.6, "r²SCAN": 8.2, "HSEsol": 9.3}, "slopes_of_the_formation_energy": {"meV_per_%_of_biaxial_strain": {"(0 0 1)": {"HSE06": -38, "DD-r²SCAN": -37, "r²SCAN": -36, "HSEsol": -35}}, "meV_per_%_of_strain_under_uniaxial_stress": {"[1 0 0]": {"HSE06": -21, "DD-r²SCAN": -18, "r²SCAN": -17, "HSEsol": -18}, "[1 1 0]": {"HSE06": -29, "DD-r²SCAN": -29, "r²SCAN": -29, "HSEsol": -28}, "[0 1 0]": {"HSE06": -4, "DD-r²SCAN": 0, "r²SCAN": 1, "HSEsol": 0}}}}, {"charge": -2, "net_spin_μB": 0, "structure_in_HSE06": {"point_group_within_0.1_Å": "1", "in_words": "One Al has 3 O at 1.75 to 1.77 Å and 1 Si at 2.51 Å, and lies 0.33 Å from a site of Si, which in the perfect crystal has 4 neighbours at a mean 1.61 Å. One F lies between the sites, with 1 Si at 1.73 Å. A site of O, which in the perfect crystal has 2 neighbours at a mean 1.61 Å, is empty, with 1 Al at 1.29 Å and 1 Si at 1.36 Å from its middle. The host's other largest moves are O by 0.46 Å and O by 0.39 Å.", "nearest_atoms_Å": ["Al 0.91 0.73 -0.16", "F -1.08 -0.41 0.72", "Si 0.14 -1.11 -1.69", "Si -2.29 -1.03 1.77", "O 2.04 1.54 -1.25", "O 1.89 0.10 1.14", "O 0.05 2.10 0.53", "O -1.19 -0.92 2.99", "O -3.24 0.27 1.36"]}, "Bader_charges_and_volumes_in_HSE06": "Al +2.50 e and 4.2 Å³; F -0.91 e and 13.9 Å³", "elastic_dipole_eV": {"HSE06": [1.5, 4.1, 1.9, -3.1, -1.6, -3.7], "DD-r²SCAN": [1.8, 4.0, 1.8, -2.6, -2.1, -3.1], "r²SCAN": [1.9, 3.7, 1.6, -2.1, -1.9, -2.8], "HSEsol": [1.3, 3.7, 1.3, -2.4, -1.8, -3.2]}, "relaxation_volume_Å3": {"HSE06": 12.7, "DD-r²SCAN": 11.6, "r²SCAN": 10.4, "HSEsol": 11.1}, "relaxation_volume_with_the_Fermi_level_at_the_conduction_band_Å3": {"HSE06": -20.9, "DD-r²SCAN": -29.7, "r²SCAN": -19.5, "HSEsol": -22.3}, "slopes_of_the_formation_energy": {"meV_per_%_of_biaxial_strain": {"(0 0 1)": {"HSE06": -53, "DD-r²SCAN": -56, "r²SCAN": -52, "HSEsol": -48}}, "meV_per_%_of_strain_under_uniaxial_stress": {"[1 0 0]": {"HSE06": -23, "DD-r²SCAN": -22, "r²SCAN": -18, "HSEsol": -18}, "[1 1 0]": {"HSE06": 2, "DD-r²SCAN": -1, "r²SCAN": -1, "HSEsol": 1}, "[0 1 0]": {"HSE06": -55, "DD-r²SCAN": -48, "r²SCAN": -46, "HSEsol": -47}}}}], "levels": [{"transition": "(+1/0)", "above_the_valence_band_eV": {"HSE06": 0.11, "HSEsol": 0.08}, "growth_of_its_distance_from_the_valence_band_meV_per_GPa": {"HSE06": -2, "HSEsol": -3}, "growth_of_its_distance_from_the_conduction_band_meV_per_GPa": {"HSE06": 107, "HSEsol": 108}}, {"transition": "(0/-2)", "notes": ["These charges' lowest forms are different centres, on unlike sites, along unlike axes or with their parts exchanged. So this level and its shifts hold only if the defect can move from one to the other."], "above_the_valence_band_eV": {"HSE06": 6.69, "DD-r²SCAN": 8.62, "r²SCAN": 5.84, "HSEsol": 6.71}, "growth_of_its_distance_from_the_valence_band_meV_per_GPa": {"HSE06": 9, "DD-r²SCAN": 9, "r²SCAN": 7, "HSEsol": 6}, "growth_of_its_distance_from_the_conduction_band_meV_per_GPa": {"HSE06": 96, "DD-r²SCAN": 120, "r²SCAN": 86, "HSEsol": 98}}], "agreement_of_the_methods": "Each of the defect's volumes and slopes has 2 to 4 methods. Of the 17 that aren't close to zero, they agree on every sign, and their range is a median 15% of the largest size. They agree on the order of the charges' volumes.", "series_in_HSE06": {"hydrostatic_pressure": {"volume_change_%": [-1.5, 0.0, 1.5], "pressure_GPa": [0.52, 0.0, -0.45], "band_gap_eV": [7.754, 7.702, 7.649], "charge_+1": {"change_in_formation_energy_meV": [31, 0, -28], "the_same_at_the_conduction_band_meV": [83, 0, -82], "mean_distance_from_F_to_its_1_nearest_Si_Å": [1.682, 1.684, 1.686], "mean_distance_from_Al_to_its_3_nearest_O_Å": [1.695, 1.696, 1.697]}, "charge_0": {"change_in_formation_energy_meV": [29, 0, -30], "mean_distance_from_F_to_its_1_nearest_Si_Å": [1.648, 1.649, 1.65], "mean_distance_from_Al_to_its_3_nearest_O_Å": [1.688, 1.688, 1.689]}, "charge_-2": {"change_in_formation_energy_meV": [44, 0, -54], "mean_distance_from_Al_to_its_3_nearest_O_Å": [1.76, 1.759, 1.757], "mean_distance_from_F_to_its_1_nearest_Si_Å": [1.734, 1.728, 1.722]}, "(+1/0)_above_the_valence_band_eV": [0.103, 0.105, 0.104], "(0/-2)_between_different_centres_above_the_valence_band_eV": [6.693, 6.686, 6.673]}, "biaxial_strain_on_(0 0 1)": {"strain_%": [-2.0, -1.0, 0.0, 1.0, 2.0], "stress_GPa": [-1.82, -0.88, 0.0, 0.78, 1.53], "volume_change_per_unit_strain": 1.85, "band_gap_eV": [7.834, 7.768, 7.702, 7.633, 7.55], "rise_of_the_valence_top_beyond_its_mean_slope_meV": [-1, -1, 0, 4, 21], "charge_+1": {"change_in_formation_energy_meV": [86, 44, 0, -43, -73], "the_same_at_the_conduction_band_meV": [218, 110, 0, -112, -225], "mean_distance_from_F_to_its_1_nearest_Si_Å": [1.679, 1.682, 1.684, 1.687, 1.691], "mean_distance_from_Al_to_its_3_nearest_O_Å": [1.692, 1.694, 1.696, 1.698, 1.7]}, "charge_0": {"change_in_formation_energy_meV": [72, 37, 0, -38, -78], "mean_distance_from_F_to_its_1_nearest_Si_Å": [1.647, 1.648, 1.649, 1.65, 1.652], "mean_distance_from_Al_to_its_3_nearest_O_Å": [1.686, 1.687, 1.688, 1.689, 1.69]}, "charge_-2": {"change_in_formation_energy_meV": [113, 59, 0, -71, -178], "mean_distance_from_Al_to_its_3_nearest_O_Å": [1.767, 1.763, 1.759, 1.756, 1.754], "mean_distance_from_F_to_its_1_nearest_Si_Å": [1.762, 1.742, 1.728, 1.718, 1.71]}, "(+1/0)_above_the_valence_band_eV": [0.09, 0.097, 0.105, 0.109, 0.099], "(0/-2)_between_different_centres_above_the_valence_band_eV": [6.706, 6.697, 6.686, 6.669, 6.636]}, "uniaxial_stress_along_[1 0 0]_unless_another_is_named": {"strain_%": [-1.0, 0.0, 1.0], "stress_GPa": [-0.8, 0.0, 0.8], "volume_change_per_unit_strain": 0.89, "band_gap_eV": [7.733, 7.702, 7.657], "rise_of_the_valence_top_beyond_its_mean_slope_meV": [0, 0, 13], "charge_+1": {"direction": ["[0 1 0]", null, "[1 1 0]"], "change_in_formation_energy_meV": [-5, 0, -32], "the_same_at_the_conduction_band_meV": [26, 0, -77], "mean_distance_from_F_to_its_1_nearest_Si_Å": [1.683, 1.684, 1.685], "mean_distance_from_Al_to_its_3_nearest_O_Å": [1.696, 1.696, 1.698]}, "charge_0": {"direction": ["[0 1 0]", null, "[1 1 0]"], "change_in_formation_energy_meV": [3, 0, -30], "mean_distance_from_F_to_its_1_nearest_Si_Å": [1.648, 1.649, 1.649], "mean_distance_from_Al_to_its_3_nearest_O_Å": [1.688, 1.688, 1.689]}, "charge_-2": {"direction": ["[1 1 0]", null, "[0 1 0]"], "change_in_formation_energy_meV": [5, 0, -86], "mean_distance_from_Al_to_its_3_nearest_O_Å": [1.762, 1.759, 1.758], "mean_distance_from_F_to_its_1_nearest_Si_Å": [1.737, 1.728, 1.724]}, "(+1/0)_above_the_valence_band_eV": [0.113, 0.105, 0.107], "(0/-2)_between_different_centres_above_the_valence_band_eV": [6.686, 6.686, 6.658]}}, "run_times": ["HSE06 relaxation and search for lower states of the perfect supercell, in the DFT code (144 atoms): 24 s on one H200.", "HSE06 relaxation and search for lower states, in the DFT code, 3 runs (144 atoms): 31 to 32 s each on one H100.", "HSE06 relaxations and searches for lower states under strain of the perfect supercell, in the DFT code, 2 runs (144 atoms): 36 to 37 s each on one H100.", "HSE06 relaxations and searches for lower states under strain of the perfect supercell, in the DFT code, 2 runs (144 atoms): 38 to 68 s each on one H200.", "HSE06 relaxations and searches for lower states under strain, in the DFT code, 3 runs (144 atoms): 155 to 193 s each on one H100.", "DD-r²SCAN relaxation and search for lower states of the perfect supercell, in the DFT code (144 atoms): 47 s on one H200.", "DD-r²SCAN relaxation and search for lower states, in the DFT code, 3 runs (144 atoms): 39 to 65 s each on one H100.", "r²SCAN relaxation and search for lower states of the perfect supercell, in the DFT code (144 atoms): 97 s on 8 vCPUs (AMD EPYC).", "r²SCAN relaxation and search for lower states, in the DFT code, 3 runs (144 atoms): 116 to 295 s each on 8 vCPUs (AMD EPYC).", "HSEsol relaxation and search for lower states of the perfect supercell, in the DFT code (144 atoms): 46 s on one H200.", "HSEsol relaxation and search for lower states, in the DFT code, 3 runs (144 atoms): 35 to 42 s each on one H100."]}